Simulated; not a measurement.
{"formula": "Y6MnGe2S14", "space_group": "P3", "property": "orbital make-up of the electronic states", "method": {"name": "r²SCAN, with Löwdin's projections of the states", "program": "our DFT code", "known_error": "In our tests on 61 crystals, our DFT code and VASP agreed within 0.05 eV on a centre and 1 point on a share nine times in ten, but another choice of orbitals often changes a share by 10 to 60% of itself, and typically moves a centre by 0.1 eV, or by 0.3 for an early metal's d and 0.7 for a metal's p."}, "notes": ["Our DFT code projects the states on free atoms' orbitals, made orthogonal by Löwdin's method, and our own script averages over energy, so counts and shares are approximate.", "A shell's centre is the mean energy of the middle 80% of its filled states, over all its element's atoms, and its marks are the means around their 10% and 90% points. Its count includes its share of the bonds, so a formally empty shell has one too.", "Energies are from the valence-band top, and states are counted down to −12 eV, or −17 for Y 4d, Ge 4s, Ge 4p and S 3p. A shell may have gaps between its marks, so its centre is a mean and needn't be a level. Weight in a distant band can pull a mark far out, and the centre too.", "The shares of the highest filled and the lowest empty state are means over any states that are degenerate with them. Those within 0.3 eV can differ, since a flatter band nearby can outweigh that state.", "The rest of the states lies in shells that aren't named, such as most elements' outer s, or in no orbital, as between the atoms. Most metals' empty p shells aren't projected on, so their neighbours' counts and shares take in part of that weight.", "The d shell of Y is wide enough to take in part of the neighbours' states, so its weight in the filled states can be too high.", "The remaining notes are on the crystal's structure and ground state.", "r²SCAN can choose the wrong magnetic order, or give one to a crystal that really has none."], "caution": "The crystal's structure or ground state is in some doubt; see the notes after the results.", "values": {"filled_shells": {"Y 4d": {"electrons_per_atom": 1.7, "centre_eV": null, "lower_mark_eV": null, "upper_mark_eV": -1.6}, "Mn 3d": {"electrons_per_atom": 5.3, "centre_eV": -2.59, "lower_mark_eV": -4.0, "upper_mark_eV": -0.5}, "Ge 4s": {"electrons_per_atom": 1.2, "centre_eV": -10.71, "lower_mark_eV": -14.9, "upper_mark_eV": -6.7}, "Ge 4p": {"electrons_per_atom": 2.2, "centre_eV": null, "lower_mark_eV": null, "upper_mark_eV": -3.0}, "S 3p": {"electrons_per_atom": 4.7, "centre_eV": -2.92, "lower_mark_eV": -5.1, "upper_mark_eV": -1.3}}, "shares_within_0.3_eV_of_the_valence_band_top_percent": {"S 3p": 57, "Mn 3d": 32, "Y 4d": 7, "the rest": 4}, "shares_within_0.3_eV_of_the_conduction_band_bottom_percent": {"Y 4d": 41, "Mn 3d": 21, "S 3p": 18, "Ge 4s": 10, "Ge 4p": 1, "the rest": 10}, "shares_of_the_highest_filled_state_percent": {"S 3p": 59, "Mn 3d": 30, "Y 4d": 7, "the rest": 3}, "shares_of_the_lowest_empty_state_percent": {"Y 4d": 40, "S 3p": 23, "Mn 3d": 14, "Ge 4s": 13, "Ge 4p": 1, "the rest": 9}}, "structure": {"cell": {"a": 9.789, "c": 5.872}, "sites": [["Y", "3d", 0.1392, 0.358, 0], ["Y", "3d", 0.3607, 0.2219, 0.4924], ["Mn", "1a", 0, 0, 0.6972], ["Ge", "1b", "1/3", "2/3", 0.5789], ["Ge", "1c", "2/3", "1/3", 0.0695], ["S", "1b", "1/3", "2/3", 0.205], ["S", "1c", "2/3", "1/3", 0.6966], ["S", "3d", 0.0993, 0.251, 0.4477], ["S", "3d", 0.0973, 0.5751, 0.7371], ["S", "3d", 0.2501, 0.1492, 0.93], ["S", "3d", 0.521, 0.0976, 0.229]], "relaxed_in": "r²SCAN", "starting_structure": "a guess, made by putting other elements into another crystal's structure, and relaxing or resizing it with learned potentials"}, "ground_state": {"method": "r²SCAN", "program": "our DFT code", "energy_above_hull_meV_per_atom": 0, "magnetic_order": "antiferromagnetic"}, "notes_on_the_results": {"notes": ["Part of Y 4d lies far down, among the s bands, which pull its lower mark down to −12.4 eV, and can pull its centre too, which comes out at −4.11 eV, so neither is given as a value.", "Part of Ge 4p lies far down, among the s bands, which pull its lower mark down to −13.3 eV, and can pull its centre too, which comes out at −7.23 eV, so neither is given as a value.", "The remaining notes are on the crystal's structure and ground state.", "Without a U, the gap in r²SCAN of a compound with moments on an open d shell can be several times too narrow."]}, "run_times": {"this_property": ["Our DFT code, r²SCAN single point with density of states (46 atoms, 3×3×3 k-mesh, 245-point k-mesh for the density of states, spin-polarised): 5.3 min on 16 vCPUs (AMD EPYC)."]}}